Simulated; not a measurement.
{"material": "I4/mmm BaO₂(001) on F-43m InP(100)", "family": "junctions of semiconductors and insulators", "design": {"substrate": "InP", "film": "BaO2", "fit": 1}, "method": "One abrupt interface between two stoichiometric slabs in vacuum, at 0 K, with the film strained to the substrate. Indices are on the axes of each space group's standard setting. Each crystal was relaxed beforehand in r²SCAN+rVV10 in VASP. The learned potential PET-MAD ranked its faces and endings, and with D3 chose the arrangement, and but for magnetic metals and some other magnets set the film's thinning and inner displacements and each slab's far face, which DFT holds as they are. r²SCAN+rVV10 in our DFT code (PAW, 480 eV, dipole correction) relaxed up to 6 Å on each side of the interface, and the same atoms of each slab alone, for up to three pairs of endings. The values are those of the pair with the highest work of separation less the cost of its two cuts, which is the potential's less what the bare slabs gain in DFT. Band edges are those of the unstrained bulk crystals in HSE06, plus any spin–orbit shift from r²SCAN in VASP, lined up by the atoms' potentials in each slab's middle, and followed to the interface along any field there.", "check_against_measurements": {"summary": "The valence offsets were compared with published measurements on 103 pairs, whatever face was measured, and the conduction offsets on 40, many of them derived from measured gaps. They were 0.91 and 0.93 eV off (root mean square). Half of the valence offsets were within 0.38 eV, but 19 missed by over 1 eV, and the worst by 3.9 eV. Sorted afterwards, those with a face that is said to be made neutral by a partly filled plane, or with a warning of a field, did no better than predicting no change, and those with a gap of over 6 eV were about 1.2 eV off. The work and the dipole are unchecked. About a fifth of the library was added after this comparison: most of its magnets, ordered alloys and semimetals, every crystal of over 24 atoms, and those with Pr, Nd or a noble gas.", "properties": {"valence offset": {"bar": "missed, with a mean error in a change of 0.92 eV, against a bar of 0.35 and 1.76 for predicting no change", "least_change_taken_as_resolved": "0.95 eV"}, "conduction offset": {"bar": "missed, with a mean error in a change of 0.70 eV, against a bar of 0.35 and 1.42 for predicting no change", "least_change_taken_as_resolved": "0.95 eV"}}}, "known_limit": "Our DFT code often warns that a k-mesh, which is shifted off Γ, lacks the crystal's symmetry. For 107 bulk crystals with that warning, the HSE06 gaps were within 0.1 eV of VASP's. Its effect on the slabs is untested.", "warnings": ["Nothing tests how far the two crystals would react in time, or whether this interface could be grown. Other faces, endings or oxygen contents can give very different values."], "caution": "Some of these results are doubtful; see the notes after them.", "substrate": {"formula": "InP", "space_group": "F-43m", "lattice_lengths_A": [5.886, 5.886, 5.886], "face": "(100)", "cells_in_the_ending": 2, "outer_planes_before_relaxing": "In, P₂ at 1.5 Å, In₂ at 2.9 Å", "on_the_relaxed_bare_face": "each element's outermost atom lies at a depth of 0.0 Å for In and 0.3 Å for P", "hse06_gap_eV": 1.38, "r2scan_rvv10_gap_without_spin_orbit_coupling_eV": 1.06, "spin_orbit_coupling_included": true, "bare_ionisation_energy_eV": 5.14, "bare_electron_affinity_eV": 3.76}, "film": {"formula": "BaO2", "space_group": "I4/mmm", "lattice_lengths_A": [3.79, 3.79, 6.813], "face": "(001)", "cells_in_the_ending": 1, "outer_planes_before_relaxing": "O, Ba at 0.7 Å, O at 1.5 Å", "on_the_relaxed_bare_face": "each element's outermost atom lies at a depth of 0.0 Å for O and 0.8 Å for Ba", "note": "The lattice lengths are the unstrained crystal's, and the bare levels the strained film's.", "hse06_gap_eV": 3.86, "r2scan_rvv10_gap_without_spin_orbit_coupling_eV": 2.68, "spin_orbit_coupling_included": true, "bare_ionisation_energy_eV": 5.49, "bare_electron_affinity_eV": 1.64}, "fit": "5 cells of BaO₂(001) on 4 of InP(100), with [2-10] along [01-1], in 69.3 Å² and 154 atoms; the film is strained by −1.8% and −1.8% in the plane and +1.1% along its normal", "values": {"valence_offset_eV": -1.34, "conduction_offset_eV": 1.14, "work_of_separation_J_per_m2": 0.48, "shortest_distance_across_A": 2.43, "interface_dipole_eV": -0.98, "alignment": "straddling (type I), with the lower conduction edge in InP and the higher valence edge in InP"}, "standard_errors": {}, "definitions": {"valence_offset_eV": "The film's valence edge less the substrate's.", "conduction_offset_eV": "The film's conduction edge less the substrate's.", "work_of_separation_J_per_m2": "The energy to part the interface into two relaxed slabs, with the film still strained.", "shortest_distance_across_A": "The shortest distance between an atom of the substrate and one of the film.", "interface_dipole_eV": "How far joining raises the film's levels against the substrate's, from where a common vacuum level puts them."}, "search": ["the learned potential PET-MAD, with D3's dispersion, relaxed 32 placings of 2 pairs of endings, and has a work of separation of 0.45 J/m² for this one", "InP(100) is made neutral by a partly filled outer plane, and ends, before relaxing and in 2 cells of its face, in In, P₂ at 1.5 Å, In₂ at 2.9 Å", "BaO₂ ends, before relaxing and in one cell of its face, in O, Ba at 0.7 Å, O at 1.5 Å"], "other_endings": ["in the same DFT with InP ending in P, In₂ at 1.5 Å, P₂ at 2.9 Å, which ranks 0.55 J/m² behind: valence offset +0.43 eV, conduction offset +2.91 eV, dipole −0.66 eV and work of separation 0.27 J/m², with a bare ionisation energy of 6.59 eV for InP and O–P nearest across (its joined cell's furthest atom, of P, moved 0.67 Å; less sure, for states deep in a bare slab's gap)"], "bonding": "shortest distance across 2.43 Å (O–In, the film's atom first); contacts within 1.17 times their covalent radii and 0.7 Å of both atoms' shortest: O–In 1.4 per nm² at 2.43 Å, Ba–P 2.9 per nm² at 3.58–3.60 Å", "structure": {"cell_A": [[0.0, 8.324, 0.0], [-8.324, 0.0, 0.0], [0.0, 0.0, 56.0]], "symbols": "In P P In In P P In In P P In In P P In In P P In In P P In In P P In In P P In In P P In In P P In In P P In In P P In In P P In In P P In In P P In In P P In O Ba O O Ba O O Ba O O Ba O O Ba O O Ba O O Ba O O Ba O O Ba O O Ba O O Ba O O Ba O O Ba O O Ba O O Ba O O Ba O O Ba O O Ba O O Ba O O Ba O O Ba O O Ba O O Ba O O Ba O O Ba O O Ba O O Ba O O Ba O O Ba O O Ba O", "substrate_atoms": 64, "positions_from_the_learned_potential_A": [[-0.0, 0.0, 6.81], [-8.32, 5.95, 7.02], [-8.32, 2.39, 7.02], [-6.24, 2.08, 8.57], [-2.08, 2.08, 8.57], [-2.09, 4.16, 10.06], [-6.24, 4.16, 10.06], [-0.0, 0.0, 11.52], [0.0, 4.16, 11.52], [-0.0, 6.24, 13.0], [0.0, 2.08, 13.0], [-6.24, 2.08, 14.47], [-2.08, 2.08, 14.47], [-2.08, 4.16, 15.94], [-6.24, 4.16, 15.94], [-0.0, 0.0, 17.41], [0.0, 4.16, 17.41], [-0.0, 6.24, 18.88], [0.0, 2.08, 18.88], [-6.24, 2.08, 20.35], [-2.08, 2.08, 20.35], [-2.08, 4.16, 21.83], [-6.24, 4.16, 21.83], [-0.0, 0.0, 23.3], [0.0, 4.16, 23.3], [-8.26, 6.23, 24.76], [-8.27, 2.09, 24.76], [-6.24, 2.08, 26.36], [-6.24, 6.24, 26.36], [-2.58, 4.16, 27.6], [-6.17, 4.16, 27.91], [-0.26, 4.2, 28.23], [-4.16, 4.17, 6.81], [-4.16, 1.78, 7.02], [-4.16, 6.55, 7.02], [-2.08, 6.24, 8.57], [-6.25, 6.24, 8.57], [-6.25, 8.32, 10.06], [-2.07, 8.32, 10.06], [-4.16, 4.16, 11.52], [-4.16, 0.0, 11.52], [-4.16, 2.08, 13.0], [-4.16, 6.24, 13.0], [-2.08, 6.24, 14.47], [-6.24, 6.24, 14.47], [-6.24, 0.0, 15.94], [-2.08, 0.0, 15.94], [-4.16, 4.16, 17.41], [-4.16, 0.0, 17.41], [-4.16, 2.08, 18.88], [-4.16, 6.24, 18.88], [-2.08, 6.24, 20.35], [-6.24, 6.24, 20.35], [-6.24, 0.0, 21.83], [-2.08, 0.0, 21.83], [-4.16, 4.16, 23.3], [-4.16, 0.0, 23.3], [-4.22, 2.07, 24.76], [-4.22, 6.25, 24.75], [-2.08, 6.24, 26.12], [-2.08, 2.08, 26.13], [-6.3, 0.0, 27.91], [-1.57, 8.32, 27.6], [-3.89, 8.27, 28.23], [-2.06, 2.11, 49.19], [-4.55, 2.94, 48.43], [-7.05, 3.77, 47.69], [-4.55, 2.95, 45.76], [-7.05, 3.78, 45.02], [-4.55, 2.95, 44.28], [-2.06, 2.12, 42.33], [-4.55, 2.95, 41.59], [-7.05, 3.78, 40.84], [-4.55, 2.95, 38.89], [-7.05, 3.78, 38.14], [-4.55, 2.95, 37.4], [-2.06, 2.12, 35.44], [-4.54, 2.95, 34.74], [-7.05, 3.77, 33.97], [-4.49, 2.92, 32.09], [-6.93, 3.77, 31.38], [-4.53, 2.85, 30.6], [-7.05, 3.77, 49.19], [-1.23, 4.6, 48.43], [-3.73, 5.44, 47.69], [-1.23, 4.62, 45.76], [-3.72, 5.44, 45.02], [-1.22, 4.62, 44.28], [-7.05, 3.78, 42.33], [-1.22, 4.62, 41.59], [-3.72, 5.45, 40.84], [-1.22, 4.62, 38.89], [-3.72, 5.45, 38.14], [-1.22, 4.62, 37.4], [-7.05, 3.78, 35.44], [-1.22, 4.62, 34.7], [-3.71, 5.45, 33.95], [-1.09, 4.65, 31.88], [-3.74, 5.37, 31.17], [-1.22, 4.61, 30.37], [-0.39, 7.1, 49.19], [-2.89, 7.93, 48.43], [-5.39, 0.44, 47.69], [-2.89, 7.95, 45.76], [-5.39, 0.45, 45.02], [-2.89, 7.95, 44.28], [-0.39, 7.11, 42.33], [-2.89, 7.95, 41.59], [-5.38, 0.45, 40.84], [-2.89, 7.95, 38.89], [-5.38, 0.45, 38.14], [-2.89, 7.95, 37.4], [-0.39, 7.11, 35.44], [-2.89, 7.93, 34.7], [-5.39, 0.46, 33.97], [-3.03, 7.9, 31.89], [-5.51, 0.45, 31.38], [-2.92, 7.93, 30.38], [-5.39, 0.44, 49.19], [-7.88, 1.27, 48.43], [-2.06, 2.11, 47.69], [-7.88, 1.29, 45.76], [-2.06, 2.11, 45.02], [-7.88, 1.29, 44.28], [-5.39, 0.45, 42.33], [-7.88, 1.29, 41.59], [-2.05, 2.12, 40.84], [-7.88, 1.29, 38.89], [-2.05, 2.12, 38.14], [-7.88, 1.29, 37.4], [-5.39, 0.45, 35.44], [-7.89, 1.28, 34.73], [-2.06, 2.12, 33.96], [-7.96, 1.3, 32.08], [-2.06, 2.11, 31.27], [-7.92, 1.37, 30.59], [-3.72, 5.44, 49.19], [-6.22, 6.27, 48.43], [-0.4, 7.1, 47.69], [-6.22, 6.28, 45.76], [-0.39, 7.11, 45.02], [-6.22, 6.28, 44.28], [-3.72, 5.45, 42.33], [-6.22, 6.28, 41.59], [-0.39, 7.11, 40.84], [-6.22, 6.28, 38.89], [-0.39, 7.11, 38.14], [-6.22, 6.28, 37.4], [-3.72, 5.45, 35.44], [-6.22, 6.28, 34.71], [-0.41, 7.11, 33.95], [-6.22, 6.27, 32.1], [-0.38, 7.16, 31.15], [-6.22, 6.27, 30.61]], "relaxed_positions_A": [[-0.0, 0.0, 6.81], [-8.32, 5.95, 7.02], [-8.32, 2.39, 7.02], [-6.24, 2.08, 8.57], [-2.08, 2.08, 8.57], [-2.09, 4.16, 10.06], [-6.24, 4.16, 10.06], [0.0, 0.0, 11.52], [0.0, 4.16, 11.52], [0.0, 6.24, 13.0], [0.0, 2.08, 13.0], [-6.24, 2.08, 14.47], [-2.08, 2.08, 14.47], [-2.08, 4.16, 15.94], [-6.24, 4.16, 15.94], [0.0, 0.0, 17.41], [0.0, 4.16, 17.41], [0.0, 6.24, 18.88], [0.0, 2.08, 18.88], [-6.24, 2.08, 20.35], [-2.08, 2.08, 20.35], [-2.08, 4.16, 21.83], [-6.24, 4.16, 21.83], [0.0, 0.0, 23.3], [0.0, 4.16, 23.3], [-8.28, 6.24, 24.77], [-8.28, 2.09, 24.77], [-6.24, 2.08, 26.35], [-6.24, 6.25, 26.35], [-2.56, 4.16, 27.69], [-6.11, 4.16, 27.92], [-0.21, 4.2, 28.23], [-4.16, 4.17, 6.81], [-4.16, 1.78, 7.02], [-4.16, 6.55, 7.02], [-2.08, 6.24, 8.57], [-6.25, 6.24, 8.57], [-6.25, 8.32, 10.06], [-2.07, 8.32, 10.06], [-4.16, 4.16, 11.52], [-4.16, 0.0, 11.52], [-4.16, 2.08, 13.0], [-4.16, 6.24, 13.0], [-2.08, 6.24, 14.47], [-6.24, 6.24, 14.47], [-6.24, 0.0, 15.94], [-2.08, 0.0, 15.94], [-4.16, 4.16, 17.41], [-4.16, 0.0, 17.41], [-4.16, 2.08, 18.88], [-4.16, 6.24, 18.88], [-2.08, 6.24, 20.35], [-6.24, 6.24, 20.35], [-6.24, 0.0, 21.83], [-2.08, 0.0, 21.83], [-4.16, 4.16, 23.3], [-4.16, 0.0, 23.3], [-4.2, 2.07, 24.77], [-4.21, 6.25, 24.77], [-2.08, 6.24, 26.16], [-2.08, 2.08, 26.17], [-6.37, 0.0, 27.92], [-1.59, 8.32, 27.68], [-3.94, 8.29, 28.23], [-2.07, 2.1, 49.2], [-4.56, 2.93, 48.44], [-7.06, 3.77, 47.7], [-4.56, 2.94, 45.77], [-7.06, 3.77, 45.03], [-4.56, 2.94, 44.29], [-2.06, 2.11, 42.34], [-4.56, 2.94, 41.6], [-7.06, 3.78, 40.85], [-4.56, 2.94, 38.9], [-7.06, 3.78, 38.15], [-4.56, 2.94, 37.41], [-2.06, 2.11, 35.45], [-4.55, 2.95, 34.74], [-7.06, 3.77, 33.98], [-4.49, 2.92, 32.08], [-6.95, 3.77, 31.38], [-4.53, 2.86, 30.6], [-7.06, 3.77, 49.2], [-1.23, 4.6, 48.44], [-3.73, 5.43, 47.7], [-1.23, 4.61, 45.77], [-3.73, 5.44, 45.03], [-1.23, 4.61, 44.29], [-7.06, 3.78, 42.34], [-1.23, 4.61, 41.6], [-3.73, 5.44, 40.85], [-1.23, 4.61, 38.9], [-3.73, 5.44, 38.15], [-1.23, 4.61, 37.41], [-7.06, 3.78, 35.45], [-1.23, 4.62, 34.7], [-3.71, 5.44, 33.97], [-1.11, 4.66, 31.91], [-3.74, 5.38, 31.16], [-1.19, 4.6, 30.42], [-0.4, 7.1, 49.2], [-2.9, 7.93, 48.44], [-5.4, 0.44, 47.7], [-2.9, 7.94, 45.77], [-5.39, 0.44, 45.03], [-2.9, 7.94, 44.29], [-0.4, 7.11, 42.34], [-2.89, 7.94, 41.6], [-5.39, 0.45, 40.85], [-2.9, 7.94, 38.9], [-5.39, 0.45, 38.15], [-2.9, 7.94, 37.41], [-0.4, 7.11, 35.45], [-2.9, 7.93, 34.7], [-5.4, 0.46, 33.98], [-3.02, 7.89, 31.92], [-5.51, 0.45, 31.39], [-2.94, 7.94, 30.42], [-5.4, 0.44, 49.2], [-7.89, 1.27, 48.44], [-2.07, 2.1, 47.7], [-7.89, 1.28, 45.77], [-2.06, 2.11, 45.03], [-7.89, 1.28, 44.29], [-5.39, 0.45, 42.34], [-7.89, 1.28, 41.6], [-2.06, 2.11, 40.85], [-7.89, 1.28, 38.9], [-2.06, 2.11, 38.15], [-7.89, 1.28, 37.41], [-5.39, 0.45, 35.45], [-7.9, 1.28, 34.73], [-2.06, 2.11, 33.97], [-7.96, 1.3, 32.08], [-2.07, 2.11, 31.27], [-7.92, 1.37, 30.59], [-3.73, 5.43, 49.2], [-6.23, 6.26, 48.44], [-0.4, 7.1, 47.7], [-6.23, 6.27, 45.77], [-0.4, 7.1, 45.03], [-6.22, 6.27, 44.29], [-3.73, 5.44, 42.34], [-6.22, 6.27, 41.6], [-0.4, 7.11, 40.85], [-6.23, 6.27, 38.9], [-0.4, 7.11, 38.15], [-6.22, 6.27, 37.41], [-3.73, 5.44, 35.45], [-6.23, 6.27, 34.71], [-0.41, 7.11, 33.97], [-6.23, 6.27, 32.08], [-0.38, 7.17, 31.15], [-6.22, 6.27, 30.59]], "largest_force_eV_per_A": 0.015}, "notes_on_the_results": {"warnings": ["InP's bare levels, and so the dipole, are those of its partly filled plane, and may be far from a real surface's. So may the line-up, where the crystals hardly bond."]}, "run_times": ["structure search with the learned potential PET-MAD and D3 (154 atoms): 308 s on 16 vCPUs (AMD EPYC).", "r²SCAN+rVV10 potentials and edges of a bulk crystal in our DFT code, 2 runs (2 to 3 atoms): 4 to 13 s each on 16 vCPUs (Intel Xeon).", "HSE06 band edges of a bulk crystal in our DFT code, 2 runs (2 to 3 atoms): 8 to 19 s each on 16 vCPUs (AMD EPYC, Intel Xeon).", "r²SCAN+rVV10 relaxation of a slab in our DFT code, 5 runs (64 to 154 atoms): 30 to 736 s each on 16 vCPUs (AMD EPYC, Intel Xeon).", "r²SCAN+rVV10 single point of a slab in our DFT code, 5 runs (64 to 154 atoms): 49 to 549 s each on 16 vCPUs (AMD EPYC)."]}